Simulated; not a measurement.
{"film": "amorphous Ga–Zn oxide (Ga:Zn = 5:1)", "defect": "one H in an oxygen vacancy", "series": "Single H atoms in oxygen vacancies in amorphous Ga–Zn oxide (Ga:Zn = 5:1), from site to site", "method": "Plane-wave PAW DFT in our DFT code, at the one k-point (¼, ¼, ¼) and at the film's own fixed lattice. r²SCAN found the structures, with the middle of a smooth cutoff at 330 eV in the searches and then at 540 eV. HSE06, DD-PBE0 and HISS are single points at those structures, at 510 eV. DD-PBE0 has 1/ε∞ = 0.309 of exact exchange, by the film's calculated ε∞, and HISS is a double range-separated hybrid. An even number of electrons was relaxed without spin, and then tested for a lower magnetic state in r²SCAN, but in the hybrids only at saddles with a narrow gap. \"HSE06, relaxed\" is no single point, but has each structure converged again in HSE06. At each charge DFT relaxed starting structures about the site, and for a full shell that stayed there a learned potential proposed more. The lowest form at the site was taken, which needn't be the lowest in the cell. Where hops were searched, it then settled, step by step, into any lower minimum that it reaches with its electrons kept, either over less than 0.2 eV or, if that minimum is no hop away, by a way no higher than its lowest hop. Values are for the settled form unless they say otherwise. Only forms with the H on metal were searched, and a hydroxyl beside trapped electrons may lie lower. Further electrons count as the defect's if a metal within 4.2 Å of the H has a good share of them, so their trap may be a new bond beside it. Some starts at −1 moved metals or an O by 1 to 3 Å to make room for one, and how fast such a form arises is unknown. The learned potential followed up only the first round of those starts, and only where that gave a new or lower form. A hop moves an O or H by over 1.5 Å to another site, or changes what an H is bonded to. It keeps any trapped electrons at every minimum and saddle on its way, and in r²SCAN has a barrier back of at least 0.15 eV. Its barrier is r²SCAN's highest saddle over the start, with no zero-point energy or correction for images. Where it has several, those within 0.1 eV of that one were tested too, and some lower ones, as where its prefactor is large. Its rate adds the waiting time over any of them that lengthens the wait by a quarter or more in some method. An untested one may still be the slowest. A rate is along that one way, and counts no time in any minimum but the start. A hop's end may fall further. A single hop may be undone, so these aren't the activation energies of diffusion. Climbing-image nudged elastic bands (NEBs) ran towards the likeliest neighbouring minima. A saddle was sought at each hump, and any that converged was relaxed down both sides, until saddles, or NEBs with no hump, joined the two ends, or a few rounds had run. The lowest hops found are given, with each sort of end in turn. Rates are from harmonic transition-state theory with quantum modes and no thermal expansion, times Skodje and Truhlar's tunnelling factor for a parabolic barrier. A prefactor is one saddle's rate divided by exp(−barrier/kT), so it includes the zero-point energy, which the barrier leaves out. Every method's rate has r²SCAN's prefactor, in which any other mode within 15 cm⁻¹ of zero counts as 15. The modes are the whole cell's, at the lower cutoff. Structures and charges are r²SCAN's. In, Ga and Zn count as bonded to O within 2.65, 2.35 and 2.5 Å, and to H within 2.45, 2.2 and 2.25. A bond to O is broken or made if it passes that by 0.15 Å on both sides. Coordinates are in Å from the O, the vacant site, the H or the middle of two H.", "film's_making": "The film is modelled by 8 cubic, periodic and stoichiometric cells of 174 atoms, with no surface and no hydrogen of their own. A learned potential cooled each from a melt, at 10 K/ps from 1,900 to 700 K, at no pressure. r²SCAN relaxed the cells to zero pressure, though a cube keeps a shear stress of about 1 GPa, and aged them: it put a vacancy (neutral, and +2) or a proton at each O, or a hydride beside each metal atom, relaxed, undid that and relaxed again, and kept any form that was over 0.04 eV lower with no O–O or metal–metal bond. A wider search can still find lower ones. A sputtered or ALD film isn't made so, and its structure may differ.", "known_errors": "At 34 sites r²SCAN's search was repeated with twice the effort and another seed. Of their 50 lowest barriers, 37 stayed within 0.05 eV. The rest moved by a median of 24%, and three several-fold, mostly as the defect began in another form. At the full cutoff and with opposite finite differences, 12 hops' r²SCAN prefactors moved by 0.08 of a decade (root mean square; 20%), but the harmonic approximation itself wasn't tested. Converged again in cells eight times as large, in r²SCAN at the lower cutoff, 61 barriers moved by 0.10 eV (root mean square; 12% of their mean), and most where the defect rearranges the film widely. Nine more had saddles whose filled level lay over r²SCAN's conduction edge or within 0.3 eV of it, and at least four of those ionised. Even with their electrons kept at the defect, the nine fell by 25% on average (17% in HSE06 at those structures), and two by over 75%. At the same structures, 31 r²SCAN barriers differed in VASP by 0.05 eV (root mean square; 6%). Against the RPA at the same structures, 36 barriers of defects with H were on average 12% lower in r²SCAN, and 7 to 8% in HSE06 and DD-PBE0, while HISS's scattered by 12%. For 24 of bare vacancies, the root mean square difference was 5% in HSE06 and DD-PBE0, 10% in r²SCAN and 14% in HISS.", "lab_check": "We found no measured barrier or rate that is known to be this defect's, so these values are unchecked. Models of films' anneals and transistors' drift that were built on like calculations have missed their tests against measurements.", "cell": {"atoms": "Ga60 Zn12 O102", "side_Å": 12.8, "film's_density_g/cm³": 5.2}, "site": "cell 8, site 132 (Ga3), an O that was chosen at random, apart from its cell's others", "charges": [{"charge": "+1", "start": {"vacant_O_site_in_the_perfect_film": {"its_metals_(and_how_many_O_each_has)": "Ga at 1.84 Å (4 O), Ga at 1.92 Å (5 O), Ga at 1.96 Å (5 O)", "Bader_charge_e": -1.34, "electron's_potential_energy_over_the_mean_at_O_eV": 0.04}, "hydrogen_is": "H on metal", "hydrogen": [{"nearest_O_Å": 2.355, "its_metals": "Ga at 1.58 Å (3 O), Ga at 2.13 Å (4 O)", "Bader_charge_e": -0.47}]}, "search": "36 relaxations at neighbouring places, 23 NEBs and 24 saddles", "hops": [{"hop": "H moves among the metals", "saddles_on_the_way": 3, "H_moves_Å": [3.06], "film's_change": {"furthest_move": "O by 1.31 Å", "move_over_0.5_Å": "3 O, 1 Zn and 1 Ga", "bonds_broken": "1 Zn–O", "bonds_made": "1 Ga–O and 2 Zn–O"}, "saddle": {"its_unstable_mode_moves_most": "H", "hydrogen": [{"nearest_O_Å": 2.249, "its_metals": "Ga at 1.56 Å (4 O)", "Bader_charge_e": -0.37}], "atoms_within_3.5_Å_of_the_moving_H_xyz": "H 0.00 0.00 0.00; Ga 0.80 -1.24 -0.52; O -0.94 1.42 -1.47; O 0.40 -1.89 1.37; Zn 1.17 -0.25 2.27; Ga -0.43 2.61 -0.26; O 1.60 -0.30 -2.12; O 1.25 2.53 0.51; Ga -1.47 -2.08 1.42; O -0.54 0.38 3.02; O 0.15 -2.49 -1.83; Ga -2.51 0.78 -1.83; O 2.55 -1.92 -0.42; O -1.55 2.86 1.21", "imaginary_wavenumber_cm⁻¹": 226}, "end": {"hydrogen_is": "H on metal", "hydrogen": [{"nearest_O_Å": 2.433, "its_metals": "Ga at 1.67 Å (4 O), Zn at 1.72 Å (4 O)", "Bader_charge_e": -0.44}]}, "end_over_the_start_eV": {"r²SCAN": 0.73, "HSE06": 0.78, "DD-PBE0": 0.83, "HISS": 0.94, "HSE06, relaxed": 0.78}, "barrier_eV": {"r²SCAN": 1.18, "HSE06": 1.22, "DD-PBE0": 1.24, "HISS": 1.31, "HSE06, relaxed": 1.22}, "barrier's_range_across_methods": {"eV": 0.13, "percent_of_their_mean": 11}, "zero-point_change_eV": -0.03, "rates": {"100 °C": {"prefactor_THz": 19.0, "log10_of_the_rate_per_second": {"r²SCAN": -2.7, "HSE06": -3.2, "DD-PBE0": -3.4, "HISS": -4.4, "HSE06, relaxed": -3.2}, "range_in_decades": 1.8, "H's_rate_over_D's": 1.2}, "250 °C": {"prefactor_THz": 17.0, "log10_of_the_rate_per_second": {"r²SCAN": 1.9, "HSE06": 1.5, "DD-PBE0": 1.3, "HISS": 0.6, "HSE06, relaxed": 1.5}, "range_in_decades": 1.3, "H's_rate_over_D's": 1.2}, "400 °C": {"prefactor_THz": 17.0, "log10_of_the_rate_per_second": {"r²SCAN": 4.4, "HSE06": 4.1, "DD-PBE0": 4.0, "HISS": 3.4, "HSE06, relaxed": 4.1}, "range_in_decades": 1.0, "H's_rate_over_D's": 1.2}}}, {"hop": "from H on metal to a hydroxyl", "saddles_on_the_way": 1, "H_moves_Å": [2.14], "film's_change": {"furthest_move": "Ga by 0.58 Å", "move_over_0.5_Å": "1 Ga and 1 Zn", "bonds_broken": "1 Ga–O and 1 Zn–O"}, "saddle": {"its_unstable_mode_moves_most": "H", "hydrogen": [{"nearest_O_Å": 1.292, "next_O_Å": 2.54, "between_those_O_Å": 2.87, "nearest_O's_metals": "Ga at 1.87 Å (4 O), Ga at 1.98 Å (5 O), Ga at 2.11 Å (5 O)", "Bader_charge_e": 0.09}], "atoms_within_3.5_Å_of_the_moving_H_xyz": "H 0.00 0.00 0.00; O -0.38 -1.03 -0.68; Ga 0.09 1.80 -0.17; Ga 1.20 -1.94 -0.27; Ga 0.77 -0.06 2.26; O -0.30 1.52 -2.01; O -1.69 2.03 0.43; O 1.24 -1.77 1.58; Ga -0.90 -0.14 -2.53; O -0.98 0.45 2.70; O 2.61 -0.93 -0.89; Ga -2.11 -1.98 -0.53; Ga 3.18 0.27 0.42; O -2.59 -0.68 -1.83; O 2.47 0.73 2.00; O -2.97 -1.32 1.03", "imaginary_wavenumber_cm⁻¹": 1231}, "end": {"hydrogen_is": "a hydroxyl", "hydrogen": [{"nearest_O_Å": 0.976, "next_O_Å": 2.58, "between_those_O_Å": 3.45, "nearest_O's_metals": "Ga at 1.91 Å (4 O), Ga at 2.02 Å (5 O), Ga at 2.22 Å (5 O)", "Bader_charge_e": 0.58}], "trapped_electrons": {"of_the_highest_filled_level": "Ga with 3 O has 27% (and gains 0.85 e), Ga with 4 O has 12% (and gains 0.36 e)", "closest_of_those_metals": "Ga–Ga at 2.93 Å, against 3.42 in the perfect film"}}, "end_over_the_start_eV": {"r²SCAN": 0.95, "HSE06": 0.93, "DD-PBE0": 1.0, "HISS": 1.16, "HSE06, relaxed": 0.92}, "barrier_eV": {"r²SCAN": 1.41, "HSE06": 1.47, "DD-PBE0": 1.58, "HISS": 1.76, "HSE06, relaxed": 1.48}, "barrier's_range_across_methods": {"eV": 0.35, "percent_of_their_mean": 23}, "zero-point_change_eV": -0.09, "rates": {"100 °C": {"prefactor_THz": 420.0, "log10_of_the_rate_per_second": {"r²SCAN": -4.4, "HSE06": -5.3, "DD-PBE0": -6.7, "HISS": -9.1, "HSE06, relaxed": -5.3}, "range_in_decades": 4.7, "H's_rate_over_D's": 3.5}, "250 °C": {"prefactor_THz": 130.0, "log10_of_the_rate_per_second": {"r²SCAN": 0.6, "HSE06": -0.1, "DD-PBE0": -1.0, "HISS": -2.8, "HSE06, relaxed": -0.1}, "range_in_decades": 3.4, "H's_rate_over_D's": 2.1}, "400 °C": {"prefactor_THz": 85.0, "log10_of_the_rate_per_second": {"r²SCAN": 3.4, "HSE06": 2.9, "DD-PBE0": 2.1, "HISS": 0.8, "HSE06, relaxed": 2.9}, "range_in_decades": 2.6, "H's_rate_over_D's": 1.8}}}, {"hop": "from H on metal to a hydroxyl", "saddles_on_the_way": 2, "H_moves_Å": [1.93], "film's_change": {"furthest_move": "O by 0.77 Å", "move_over_0.5_Å": "3 O and 1 Ga", "bonds_broken": "1 Zn–O", "bonds_made": "1 Ga–O and 1 Zn–O"}, "saddle": {"its_unstable_mode_moves_most": "H", "hydrogen": [{"nearest_O_Å": 1.154, "next_O_Å": 2.87, "between_those_O_Å": 3.91, "nearest_O's_metals": "Ga at 1.85 Å (4 O), Zn at 2.02 Å (4 O), Ga at 2.06 Å (4 O)", "Bader_charge_e": 0.25}], "atoms_within_3.5_Å_of_the_moving_H_xyz": "H 0.00 0.00 0.00; O 0.81 -0.53 0.63; Ga -1.43 0.51 -1.35; Ga -0.96 -1.50 1.06; Ga 1.64 -1.26 -0.85; Zn 1.96 0.32 2.05; O -0.86 2.27 -1.52; O 0.24 0.84 2.91; O 2.25 -0.08 -2.16; Ga 0.19 3.12 -0.31; O -0.46 -3.10 0.31; O -2.69 -1.02 1.49; O 1.86 2.73 0.44; O 1.01 -2.41 -2.15; O -3.24 0.59 -0.79", "imaginary_wavenumber_cm⁻¹": 942}, "end": {"hydrogen_is": "a hydroxyl", "hydrogen": [{"nearest_O_Å": 0.97, "next_O_Å": 2.43, "between_those_O_Å": 2.66, "nearest_O's_metals": "Ga at 1.83 Å (4 O), Zn at 1.97 Å (4 O)", "Bader_charge_e": 0.59}], "trapped_electrons": {"of_the_highest_filled_level": "Ga with 3 O has 19% (and gains 0.67 e), Ga with 3 O has 18% (and gains 0.62 e)", "closest_of_those_metals": "Ga–Ga at 2.72 Å, against 3.42 in the perfect film"}}, "end_over_the_start_eV": {"r²SCAN": 1.43, "HSE06": 1.41, "DD-PBE0": 1.46, "HISS": 1.64, "HSE06, relaxed": 1.4}, "barrier_eV": {"r²SCAN": 1.82, "HSE06": 1.86, "DD-PBE0": 1.93, "HISS": 2.15, "HSE06, relaxed": 1.86}, "barrier's_range_across_methods": {"eV": 0.33, "percent_of_their_mean": 17}, "zero-point_change_eV": -0.07, "rates": {"100 °C": {"prefactor_THz": 100.0, "log10_of_the_rate_per_second": {"r²SCAN": -10.6, "HSE06": -11.0, "DD-PBE0": -12.1, "HISS": -15.0, "HSE06, relaxed": -11.1}, "range_in_decades": 4.4, "H's_rate_over_D's": 2.4}, "250 °C": {"prefactor_THz": 51.0, "log10_of_the_rate_per_second": {"r²SCAN": -3.8, "HSE06": -4.2, "DD-PBE0": -4.9, "HISS": -7.0, "HSE06, relaxed": -4.2}, "range_in_decades": 3.1, "H's_rate_over_D's": 1.9}, "400 °C": {"prefactor_THz": 38.0, "log10_of_the_rate_per_second": {"r²SCAN": -0.1, "HSE06": -0.3, "DD-PBE0": -0.9, "HISS": -2.5, "HSE06, relaxed": -0.3}, "range_in_decades": 2.4, "H's_rate_over_D's": 1.7}}}]}], "note_on_the_runs": "A run of rough relaxations has up to four, with the time of all and the steps of the longest.", "run_times": ["rough r²SCAN relaxations of a search, in our DFT code, 9 runs (174 atoms): 632 to 1,938 s each on 4 vCPUs (AMD EPYC, Intel Xeon).", "rough r²SCAN bands, with their saddles and descents, in our DFT code, 23 runs (174 atoms): 219 to 2,172 s each on 8 vCPUs (AMD EPYC, AMD EPYC 9755, Intel Xeon).", "r²SCAN saddle search and single point, in our DFT code, 3 runs (174 atoms): 13 to 17 s each on one H100.", "single points in HSE06, DD-PBE0, HISS, with the search for lower states, in our DFT code, 6 runs (174 atoms): 37 to 48 s each on one H100.", "HSE06 saddle search and single point, in our DFT code, 3 runs (174 atoms): 25 to 27 s each on one H100.", "r²SCAN relaxation and single point, in our DFT code, 3 runs (174 atoms): 15 to 19 s each on one H100.", "HSE06 relaxation and single point, in our DFT code, 3 runs (174 atoms): 20 to 29 s each on one H100.", "the whole cell's rough r²SCAN force constants, by finite differences, in our DFT code, 4 runs (174 atoms): 171 to 203 s each on one H100."]}